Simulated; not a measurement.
{"formula": "ScSn", "space_group": "Pnma", "property": "plasma frequency and Fermi velocity", "method": {"name": "r²SCAN", "program": "The DFT code and BoltzTraP2 26.3.1", "known_error": "In our tests on 28 metals, its plasma frequencies missed the measured ones by 13% in the median and were mostly too high, most of all in the magnets Fe and FeSn, at 1.7 and 2.6 times the measured."}, "notes": ["BoltzTraP2 interpolated the bands from 192 irreducible k-points. The sums over the Fermi surface are at 300 K, without spin–orbit coupling. The plasma frequency is Drude's, unscreened. All electrons are taken to have one mean free path λ, which isn't calculated. Correlations that make electrons heavier are left out."], "structure": {"cell": {"a": 7.947, "b": 4.115, "c": 5.808}, "sites": [["Sc", "4c", 0.1835, 0.25, 0.1317], ["Sn", "4c", 0.0477, 0.25, 0.6668]], "relaxed_in": "r²SCAN", "starting_structure": "a guess, made by putting other elements into a known structure and scaling its cell"}, "values": {"plasma_frequency_eV": 3.35, "rms_fermi_velocity_1e5_m_per_s": 4.54, "resistivity_times_mean_free_path_1e-16_ohm_m2": 20.2, "lowest_plasma_frequency_eV": 1.9, "highest_plasma_frequency_eV": 4.94, "resistivity_times_mean_free_path_along_best_axis_1e-16_ohm_m2": 9.13, "resistivity_times_mean_free_path_along_worst_axis_1e-16_ohm_m2": 61.9}, "ground_state": {"method": "r²SCAN", "program": "dft", "energy_above_hull_meV_per_atom": 67, "magnetic_order": "none"}, "notes_on_the_results": {"notes": ["The plasma frequency is 4.94 eV along b, 2.38 along c and 1.90 along a, with a root mean square of 3.35. On their own k-mesh, these sums have 0.50 states per eV and atom at the Fermi level.", "The resistivity times λ is 9.13 × 10⁻¹⁶ Ω m² along b, 43.1 along c and 61.9 along a, with a harmonic mean of 20.2.", "The remaining notes are on the crystal's structure and ground state.", "The crystal lies 67 meV per atom above another structure of this formula, one built by analogy with a form of ScPb, in space group I4_1/amd."]}, "run_times": {"this_property": ["r²SCAN single point with band energies (8 atoms, 240 k-points, bands at 84 k-points): 18 s on 4 vCPUs (Intel Xeon).", "r²SCAN single point with band energies, 2 runs (8 atoms, 240 k-points): 9 s (bands at 192 k-points) and 14 s (bands at 320 k-points) on 16 vCPUs (Intel Xeon).", "BoltzTraP2, band interpolation and Boltzmann transport, 2 runs (8 atoms, 6 bands): 3 s (84 irreducible k-points) and 3 s (192 irreducible k-points) on 4 vCPUs (AMD EPYC).", "Together these used 7.7 vCPU-minutes."]}}